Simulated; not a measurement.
{"material": "P-3m1 SnSe₂(0001) on Fm-3m Rb₂PtCl₆(111)", "family": "junctions of semiconductors and insulators", "design": {"substrate": "Rb2PtCl6", "film": "SnSe2", "fit": 1}, "method": "One abrupt interface between two stoichiometric slabs in vacuum, at 0 K, with the film strained to the substrate. Indices are on the axes of each space group's standard setting. Each crystal was relaxed beforehand in r²SCAN+rVV10 in VASP. The learned potential PET-MAD ranked its faces and endings, and with D3 chose the arrangement, and but for magnetic metals and some other magnets set the film's thinning and inner displacements and each slab's far face, which DFT holds as they are. r²SCAN+rVV10 in our DFT code (PAW, 480 eV, dipole correction) relaxed up to 6 Å on each side of the interface, and the same atoms of each slab alone, for up to three pairs of endings. The values are those of the pair with the highest work of separation less the cost of its two cuts, which is the potential's less what the bare slabs gain in DFT. Band edges are those of the unstrained bulk crystals in HSE06, plus any spin–orbit shift from r²SCAN in VASP, lined up by the atoms' potentials in each slab's middle, and followed to the interface along any field there.", "check_against_measurements": {"summary": "The valence offsets were compared with published measurements on 103 pairs, whatever face was measured, and the conduction offsets on 40, many of them derived from measured gaps. They were 0.91 and 0.93 eV off (root mean square). Half of the valence offsets were within 0.38 eV, but 19 missed by over 1 eV, and the worst by 3.9 eV. Sorted afterwards, those with a face that is said to be made neutral by a partly filled plane, or with a warning of a field, did no better than predicting no change, and those with a gap of over 6 eV were about 1.2 eV off. The work and the dipole are unchecked. About a fifth of the library was added after this comparison: most of its magnets, ordered alloys and semimetals, every crystal of over 24 atoms, and those with Pr, Nd or a noble gas.", "properties": {"valence offset": {"bar": "missed, with a mean error in a change of 0.92 eV, against a bar of 0.35 and 1.76 for predicting no change", "least_change_taken_as_resolved": "0.95 eV"}, "conduction offset": {"bar": "missed, with a mean error in a change of 0.70 eV, against a bar of 0.35 and 1.42 for predicting no change", "least_change_taken_as_resolved": "0.95 eV"}}}, "known_limit": "Our DFT code often warns that a k-mesh, which is shifted off Γ, lacks the crystal's symmetry. For 107 bulk crystals with that warning, the HSE06 gaps were within 0.1 eV of VASP's. Its effect on the slabs is untested.", "warnings": ["Nothing tests how far the two crystals would react in time, or whether this interface could be grown. Other faces, endings or oxygen contents can give very different values."], "substrate": {"formula": "Rb2PtCl6", "space_group": "Fm-3m", "lattice_lengths_A": [9.836, 9.836, 9.836], "face": "(111)", "cells_in_the_ending": 1, "outer_planes_before_relaxing": "RbCl₃, Pt at 1.4 Å, RbCl₃ at 2.8 Å", "on_the_relaxed_bare_face": "each element's outermost atom lies at a depth of 0.0 Å for Cl, 0.1 Å for Rb and 1.3 Å for Pt", "hse06_gap_eV": 3.02, "r2scan_rvv10_gap_without_spin_orbit_coupling_eV": 2.03, "spin_orbit_coupling_included": true, "bare_ionisation_energy_eV": 7.38, "bare_electron_affinity_eV": 4.36}, "film": {"formula": "SnSe2", "space_group": "P-3m1", "lattice_lengths_A": [3.835, 3.835, 6.22], "face": "(0001)", "cells_in_the_ending": 1, "outer_planes_before_relaxing": "Se, Sn at 1.6 Å", "on_the_relaxed_bare_face": "each element's outermost atom lies at a depth of 0.0 Å for Se and 1.5 Å for Sn", "note": "The lattice lengths are the unstrained crystal's, and the bare levels the strained film's.", "hse06_gap_eV": 1.27, "r2scan_rvv10_gap_without_spin_orbit_coupling_eV": 0.89, "spin_orbit_coupling_included": true, "bare_ionisation_energy_eV": 6.61, "bare_electron_affinity_eV": 5.34}, "fit": "3 cells of SnSe₂(0001) on 1 of Rb₂PtCl₆(111), with [01-10] along [10-1], in 41.9 Å² and 72 atoms; the film is strained by +4.7% and +4.7% in the plane and −5.0% along its normal", "values": {"valence_offset_eV": 0.99, "conduction_offset_eV": -0.75, "work_of_separation_J_per_m2": 0.23, "shortest_distance_across_A": 3.46, "interface_dipole_eV": 0.22, "alignment": "straddling (type I), with the lower conduction edge in SnSe₂ and the higher valence edge in SnSe₂"}, "standard_errors": {}, "definitions": {"valence_offset_eV": "The film's valence edge less the substrate's.", "conduction_offset_eV": "The film's conduction edge less the substrate's.", "work_of_separation_J_per_m2": "The energy to part the interface into two relaxed slabs, with the film still strained.", "shortest_distance_across_A": "The shortest distance between an atom of the substrate and one of the film.", "interface_dipole_eV": "How far joining raises the film's levels against the substrate's, from where a common vacuum level puts them."}, "search": ["the learned potential PET-MAD, with D3's dispersion, relaxed 32 placings, and has a work of separation of 0.21 J/m² for this one", "Rb₂PtCl₆ ends, before relaxing and in one cell of its face, in RbCl₃, Pt at 1.4 Å, RbCl₃ at 2.8 Å", "SnSe₂ ends, before relaxing and in one cell of its face, in Se, Sn at 1.6 Å"], "other_endings": [], "bonding": "shortest distance across 3.46 Å (Se–Rb, the film's atom first); contacts within 1.17 times their covalent radii and 0.7 Å of both atoms' shortest: Se–Rb 2.4 per nm² at 3.46 Å", "structure": {"cell_A": [[6.955, 0.0, 0.0], [-3.477, 6.023, 0.0], [0.0, 0.0, 57.6]], "symbols": "Rb Cl Cl Cl Pt Cl Cl Cl Rb Rb Cl Cl Cl Pt Cl Cl Cl Rb Rb Cl Cl Cl Pt Cl Cl Cl Rb Rb Cl Cl Cl Pt Cl Cl Cl Rb Se Sn Se Se Sn Se Se Sn Se Se Sn Se Se Sn Se Se Sn Se Se Sn Se Se Sn Se Se Sn Se Se Sn Se Se Sn Se Se Sn Se", "substrate_atoms": 36, "positions_from_the_learned_potential_A": [[0.01, 4.01, 7.03], [5.3, 0.96, 6.93], [3.48, 4.11, 6.93], [1.66, 0.96, 6.93], [0.0, 0.0, 8.27], [-1.83, 5.08, 9.64], [0.0, 1.9, 9.64], [1.84, 5.07, 9.64], [3.48, 2.01, 9.74], [0.0, 0.0, 12.58], [1.83, 2.96, 12.65], [3.48, 0.1, 12.65], [5.13, 2.96, 12.65], [3.48, 2.01, 14.0], [5.13, 1.06, 15.35], [3.48, 3.91, 15.35], [1.83, 1.06, 15.35], [-0.0, 4.02, 15.42], [3.48, 2.01, 18.26], [-1.65, 4.97, 18.33], [0.0, 2.11, 18.33], [1.65, 4.97, 18.33], [-0.0, 4.02, 19.68], [1.65, 3.06, 21.03], [-0.0, 5.92, 21.03], [-1.65, 3.06, 21.03], [0.0, 0.0, 21.1], [-0.0, 4.01, 23.96], [5.3, 0.94, 24.02], [3.47, 4.13, 24.03], [1.62, 0.94, 24.04], [3.46, 6.02, 25.41], [-1.85, 5.07, 26.77], [-0.03, 1.9, 26.76], [1.79, 5.06, 26.74], [3.46, 2.01, 26.57], [-1.29, 5.99, 50.67], [1.04, 5.99, 49.17], [-0.12, 3.98, 47.65], [-1.3, 5.97, 44.78], [1.03, 5.97, 43.27], [-0.13, 3.96, 41.76], [-1.3, 5.97, 38.87], [1.03, 5.97, 37.36], [-0.13, 3.96, 35.84], [-1.27, 5.98, 33.01], [1.05, 5.96, 31.5], [-0.12, 3.97, 29.98], [5.67, 1.97, 50.67], [1.04, 1.97, 49.17], [3.36, 5.99, 47.65], [5.66, 1.95, 44.78], [1.03, 1.96, 43.27], [3.35, 5.97, 41.76], [5.66, 1.95, 38.87], [1.03, 1.96, 37.36], [3.35, 5.97, 35.84], [5.66, 1.97, 33.01], [1.02, 1.96, 31.5], [3.36, 5.98, 29.99], [2.19, 3.98, 50.67], [4.51, 3.98, 49.17], [3.36, 1.98, 47.65], [2.18, 3.96, 44.78], [4.5, 3.97, 43.27], [3.35, 1.96, 41.76], [2.18, 3.96, 38.87], [4.5, 3.97, 37.36], [3.35, 1.96, 35.84], [2.2, 3.96, 33.01], [4.52, 3.99, 31.5], [3.36, 1.96, 30.02]], "relaxed_positions_A": [[0.01, 4.01, 7.03], [5.3, 0.96, 6.93], [3.48, 4.11, 6.93], [1.66, 0.96, 6.93], [0.0, 0.0, 8.27], [-1.83, 5.08, 9.64], [0.0, 1.9, 9.64], [1.84, 5.07, 9.64], [3.48, 2.01, 9.74], [0.0, 0.0, 12.58], [1.83, 2.96, 12.65], [3.48, 0.1, 12.65], [5.13, 2.96, 12.65], [3.48, 2.01, 14.0], [5.13, 1.06, 15.35], [3.48, 3.91, 15.35], [1.83, 1.06, 15.35], [0.0, 4.02, 15.42], [3.48, 2.01, 18.26], [-1.65, 4.97, 18.33], [0.0, 2.11, 18.33], [1.65, 4.97, 18.33], [0.0, 4.02, 19.68], [1.65, 3.06, 21.03], [0.0, 5.92, 21.03], [-1.65, 3.06, 21.03], [0.0, 0.0, 21.1], [-0.01, 4.01, 23.96], [5.31, 0.94, 24.02], [3.47, 4.13, 24.02], [1.62, 0.94, 24.03], [3.46, 6.02, 25.4], [-1.85, 5.06, 26.75], [-0.02, 1.9, 26.74], [1.79, 5.06, 26.73], [3.46, 2.01, 26.55], [-1.28, 5.99, 50.66], [1.04, 5.99, 49.15], [-0.11, 3.99, 47.64], [-1.29, 5.97, 44.77], [1.03, 5.98, 43.26], [-0.12, 3.97, 41.74], [-1.29, 5.97, 38.86], [1.03, 5.98, 37.35], [-0.12, 3.97, 35.83], [-1.27, 5.98, 33.0], [1.05, 5.96, 31.49], [-0.12, 3.97, 29.96], [5.67, 1.98, 50.66], [1.04, 1.98, 49.15], [3.37, 6.0, 47.64], [5.66, 1.96, 44.77], [1.03, 1.96, 43.26], [3.35, 5.98, 41.74], [5.66, 1.96, 38.86], [1.03, 1.96, 37.35], [3.35, 5.98, 35.83], [5.67, 1.97, 33.0], [1.02, 1.96, 31.49], [3.36, 5.98, 29.98], [2.19, 3.98, 50.66], [4.52, 3.99, 49.15], [3.37, 1.98, 47.64], [2.19, 3.97, 44.77], [4.51, 3.97, 43.26], [3.35, 1.96, 41.74], [2.19, 3.97, 38.86], [4.51, 3.97, 37.35], [3.35, 1.96, 35.83], [2.2, 3.96, 33.0], [4.52, 3.99, 31.49], [3.36, 1.96, 30.01]], "largest_force_eV_per_A": 0.011}, "run_times": ["structure search with the learned potential PET-MAD and D3 (72 atoms): 174 s on 16 vCPUs (AMD EPYC).", "r²SCAN+rVV10 potentials and edges of a bulk crystal in our DFT code, 2 runs (3 to 9 atoms): 5 to 17 s each on 16 vCPUs (Intel Xeon).", "HSE06 band edges of a bulk crystal in our DFT code, 2 runs (3 to 9 atoms): 6 to 9 s each on 16 vCPUs (AMD EPYC).", "r²SCAN+rVV10 relaxation of a slab in our DFT code, 3 runs (36 to 72 atoms): 31 to 172 s each on 16 vCPUs (AMD EPYC).", "r²SCAN+rVV10 single point of a slab in our DFT code, 3 runs (36 to 72 atoms): 16 to 65 s each on 16 vCPUs (AMD EPYC)."]}